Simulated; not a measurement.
{"formula": "SrNiRhGe2", "space_group": "P4/nmm", "property": "Bader charges", "method": {"name": "r²SCAN, with Bader's analysis of the density", "program": "our DFT code", "known_error": "In our tests on over 100 crystals, our DFT code's and VASP's mean charges of an element differed by 0.01 e in the median, and by about 0.3 e at most, in perchlorates, where our DFT code's match a calculation with all the electrons."}, "notes": ["Sites are numbered by element in the order of the structure's list, and are given only where an element's atoms differ by 0.05 e or more.", "A Bader charge is not an oxidation state: in a salt it's usually smaller, and in an alloy it also counts how the atoms share the space.", "Our own script averages the atoms' charges, and gives any maximum of the density on a bond between two like atoms of a non-metal or metalloid to those atoms.", "Electrons between the atoms, as in an electride, count as an atom's unless the density has a maximum there."], "values": {"mean_charges_e": {"Sr": 1.37, "Ni": -0.46, "Rh": -0.6, "Ge": -0.16}, "charges_of_unlike_sites_e": {"Ge1": -0.23, "Ge2": -0.08}, "mean_basin_volumes_Å3": {"Sr": 17.1, "Rh": 19.5, "Ni": 15.9, "Ge": 18.3}}, "structure": {"origin_choice": 2, "cell": {"a": 4.206, "c": 10.087}, "sites": [["Sr", "2c", 0.25, 0.25, 0.2565], ["Rh", "2a", 0.75, 0.25, 0], ["Ni", "2c", 0.25, 0.25, 0.6197], ["Ge", "2b", 0.75, 0.25, 0.5], ["Ge", "2c", 0.25, 0.25, 0.8703]], "relaxed_in": "r²SCAN", "starting_structure": "a guess, made by putting other elements into a known structure and scaling its cell"}, "ground_state": {"method": "r²SCAN", "program": "our DFT code", "energy_above_hull_meV_per_atom": 27, "magnetic_order": "none"}, "run_times": {"this_property": ["Our DFT code, r²SCAN single point with Bader charges (10 atoms, 486 k-points): 54 s on 4 vCPUs (Intel Xeon)."]}}